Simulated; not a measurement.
{"material": "R-3m CuRhO₂(01-12) on P4/nmm BaZrN₂(001)", "family": "junctions of semiconductors and insulators", "design": {"substrate": "BaZrN2", "film": "CuRhO2", "fit": 1}, "method": "One abrupt interface between two stoichiometric slabs in vacuum, at 0 K, with the film strained to the substrate. Each crystal was relaxed beforehand in r²SCAN+rVV10 in VASP. The learned potential PET-MAD ranked its faces and endings, and with D3 chose the arrangement, and but for a ferromagnet set the film's thinning and inner displacements and each slab's far face, which DFT holds as they are. r²SCAN+rVV10 in our DFT code (PAW, 480 eV, dipole correction) relaxed up to 6 Å on each side of the interface, and the same atoms of each slab alone, for up to three pairs of endings. The values are those of the pair with the highest work of separation less what its two cuts cost in the potential. Band edges are those of the unstrained bulk crystals in HSE06, plus any spin–orbit shift from r²SCAN in VASP, lined up by the atoms' potentials in each slab's middle, and followed to the interface along any field there.", "check_against_measurements": {"summary": "The valence offsets were compared with published measurements on 103 pairs, whatever face was measured, and the conduction offsets on 40, many of them derived from measured gaps. They were 0.91 and 0.93 eV off (root mean square). Half of the valence offsets were within 0.38 eV, but 19 missed by over 1 eV, and the worst by 3.9 eV. Sorted afterwards, those with a face that is said to be made neutral by a partly filled plane, or with a warning of a field, did no better than predicting no change, and those with a gap of over 6 eV were about 1.2 eV off. The work and the dipole are unchecked. About a fifth of the library was added after this comparison: most of its magnets, ordered alloys and semimetals, every crystal of over 24 atoms, and those with Pr, Nd or a noble gas.", "properties": {"valence offset": {"bar": "missed, with a mean error in a change of 0.92 eV, against a bar of 0.35 and 1.76 for predicting no change", "least_change_taken_as_resolved": "0.95 eV"}, "conduction offset": {"bar": "missed, with a mean error in a change of 0.70 eV, against a bar of 0.35 and 1.42 for predicting no change", "least_change_taken_as_resolved": "0.95 eV"}}}, "known_limit": "Our DFT code often warns that a k-mesh, which is shifted off Γ, lacks the crystal's symmetry. For 107 bulk crystals with that warning, the HSE06 gaps were within 0.1 eV of VASP's. Its effect on the slabs is untested.", "warnings": ["Nothing tests whether the two crystals would react, or whether this interface could be grown. Other faces, endings or oxygen contents can give very different values."], "substrate": {"formula": "BaZrN2", "space_group": "P4/nmm", "lattice_lengths_A": [4.163, 4.163, 8.362], "face": "(001)", "cells_in_the_ending": 1, "outer_planes_before_relaxing": "BaN, Zr at 2.2 Å, N₂ at 2.9 Å", "hse06_gap_eV": 1.98, "spin_orbit_coupling_included": true, "bare_ionisation_energy_eV": 2.72, "bare_electron_affinity_eV": 0.74}, "film": {"formula": "CuRhO2", "space_group": "R-3m", "lattice_lengths_A": [3.072, 3.072, 17.074], "face": "(01-12)", "cells_in_the_ending": 1, "outer_planes_before_relaxing": "O, CuRh at 0.5 Å, O at 1.1 Å, O at 2.5 Å", "hse06_gap_eV": 2.29, "spin_orbit_coupling_included": true, "bare_ionisation_energy_eV": 5.94, "bare_electron_affinity_eV": 3.65}, "fit": "2 cells of CuRhO₂(01-12) on 2 of BaZrN₂(001), with [2-1-10] along [110], in 34.7 Å² and 120 atoms; the film is strained by −1.2% and −4.2% in the plane and +2.8% along its normal", "values": {"valence_offset_eV": -0.7, "conduction_offset_eV": -0.4, "work_of_separation_J_per_m2": 1.24, "shortest_distance_across_A": 2.26, "interface_dipole_eV": 2.51, "alignment": "staggered (type II), with the lower conduction edge in CuRhO₂ and the higher valence edge in BaZrN₂"}, "standard_errors": {}, "definitions": {"valence_offset_eV": "The film's valence edge less the substrate's.", "conduction_offset_eV": "The film's conduction edge less the substrate's.", "work_of_separation_J_per_m2": "The energy to part the interface into two relaxed slabs, with the film still strained.", "shortest_distance_across_A": "The shortest distance between an atom of the substrate and one of the film.", "interface_dipole_eV": "How far joining raises the film's levels against the substrate's, from where a common vacuum level puts them."}, "search": ["the learned potential PET-MAD, with D3's dispersion, relaxed 32 placings, and has a work of separation of 1.35 J/m² for this one", "BaZrN₂ ends, before relaxing and in one cell of its face, in BaN, Zr at 2.2 Å, N₂ at 2.9 Å", "CuRhO₂ ends, before relaxing and in one cell of its face, in O, CuRh at 0.5 Å, O at 1.1 Å, O at 2.5 Å"], "other_endings": [], "bonding": "shortest distance across 2.26 Å (Rh–N, the film's atom first); contacts within 1.17 times their covalent radii and 0.7 Å of both atoms' shortest: Rh–N 2.9 per nm² at 2.26 Å, Rh–Ba 2.9 per nm² at 2.73 Å, O–Ba 11.5 per nm² at 2.77–2.86 Å, Cu–Ba 5.8 per nm² at 3.09–3.10 Å", "structure": {"cell_A": [[4.163, 4.163, 0.0], [-4.163, 4.163, 0.0], [0.0, 0.0, 60.48]], "symbols": "Ba N Zr N N Zr N Ba Ba N Zr N N Zr N Ba Ba N Zr N N Zr N Ba Ba N Zr N N Zr N Ba Ba N Zr N N Zr N Ba Ba N Zr N N Zr N Ba O Cu Rh O O Cu Rh O O Cu Rh O O Cu Rh O O Cu Rh O O Cu Rh O O Cu Rh O O Cu Rh O O Cu Rh O O Cu Rh O O Cu Rh O O Cu Rh O O Cu Rh O O Cu Rh O O Cu Rh O O Cu Rh O O Cu Rh O O Cu Rh O", "substrate_atoms": 48, "positions_from_the_learned_potential_A": [[0.01, 2.08, 6.96], [-2.09, 4.16, 7.3], [-2.08, 4.16, 9.28], [0.0, 8.32, 10.01], [-2.08, 6.24, 10.02], [-0.0, 2.08, 10.74], [0.0, 2.08, 12.73], [-2.08, 4.16, 12.91], [0.0, 2.08, 15.46], [-2.08, 4.16, 15.64], [-2.08, 4.16, 17.63], [0.0, 0.0, 18.36], [2.08, 2.08, 18.36], [0.0, 2.08, 19.1], [0.0, 2.08, 21.09], [-2.08, 4.16, 21.27], [0.0, 2.08, 23.82], [-2.08, 4.16, 24.0], [-2.09, 4.17, 26.0], [0.0, 0.03, 26.76], [2.05, 2.08, 26.76], [-0.03, 2.11, 27.52], [-0.13, 2.2, 29.51], [-2.13, 4.18, 29.83], [0.01, 6.24, 6.96], [2.08, 4.16, 7.3], [2.08, 4.16, 9.28], [0.0, 4.16, 10.01], [2.08, 6.24, 10.02], [-0.0, 6.24, 10.74], [0.0, 6.24, 12.73], [2.08, 4.16, 12.91], [0.0, 6.24, 15.46], [2.08, 4.16, 15.64], [2.08, 4.16, 17.63], [0.0, 4.16, 18.36], [2.08, 6.24, 18.36], [0.0, 6.24, 19.1], [0.0, 6.24, 21.09], [2.08, 4.16, 21.27], [0.0, 6.24, 23.82], [2.08, 4.16, 24.0], [2.09, 4.15, 25.99], [0.01, 4.13, 26.64], [-2.05, 2.08, 26.64], [0.04, 6.21, 27.4], [0.15, 6.12, 29.28], [2.16, 4.07, 29.47], [-0.02, 4.16, 53.52], [-1.17, 5.31, 52.76], [-0.22, 2.28, 52.96], [1.75, 2.39, 52.33], [-0.52, 2.58, 51.0], [-1.75, 3.81, 50.46], [1.39, 2.75, 50.36], [-2.93, 5.0, 49.74], [1.05, 3.1, 48.36], [-0.15, 4.29, 47.74], [0.89, 1.18, 47.75], [-1.35, 5.5, 47.13], [0.56, 1.5, 45.75], [-0.64, 2.7, 45.13], [-1.68, 5.83, 45.13], [-1.84, 3.9, 44.52], [-2.01, 6.16, 43.14], [0.95, 3.19, 42.52], [-2.17, 4.23, 42.52], [-0.25, 4.39, 41.91], [-2.49, 4.56, 40.53], [0.46, 1.6, 39.91], [-0.57, 4.72, 39.91], [-0.74, 2.8, 39.3], [1.18, 7.13, 37.92], [2.06, 2.08, 37.3], [-1.06, 3.13, 37.3], [0.86, 3.29, 36.69], [-1.43, 3.5, 35.3], [-2.62, 4.69, 34.6], [0.5, 3.63, 34.69], [0.33, 1.74, 33.97], [2.21, 6.1, 32.73], [-1.04, 5.38, 32.48], [-0.02, 2.08, 31.88], [1.94, 2.24, 31.54], [2.06, 6.24, 53.52], [0.91, 7.39, 52.76], [1.86, 4.36, 52.96], [3.83, 4.47, 52.33], [1.57, 4.66, 51.0], [0.33, 5.9, 50.46], [3.47, 4.83, 50.36], [-0.85, 7.08, 49.74], [3.13, 5.18, 48.36], [1.93, 6.38, 47.74], [2.97, 3.26, 47.75], [0.73, 7.58, 47.13], [2.64, 3.59, 45.75], [1.44, 4.78, 45.13], [0.4, 7.91, 45.13], [0.24, 5.99, 44.52], [0.07, 8.24, 43.14], [3.03, 5.27, 42.52], [-0.09, 6.31, 42.52], [1.83, 6.47, 41.91], [-0.41, 6.64, 40.53], [2.55, 3.68, 39.91], [1.51, 6.8, 39.91], [1.35, 4.88, 39.3], [-0.9, 5.05, 37.92], [4.14, 4.17, 37.3], [1.02, 5.21, 37.3], [2.94, 5.37, 36.69], [0.69, 5.54, 35.33], [-0.52, 6.75, 34.77], [-1.56, 1.57, 34.69], [2.43, 3.8, 34.2], [0.13, 4.02, 32.73], [0.84, 7.27, 32.48], [2.07, 4.16, 32.17], [3.98, 4.29, 31.54]], "relaxed_positions_A": [[0.01, 2.08, 6.96], [-2.09, 4.16, 7.3], [-2.08, 4.16, 9.28], [0.0, 8.32, 10.01], [-2.08, 6.24, 10.02], [0.0, 2.08, 10.74], [0.0, 2.08, 12.73], [-2.08, 4.16, 12.91], [0.0, 2.08, 15.46], [-2.08, 4.16, 15.64], [-2.08, 4.16, 17.63], [0.0, 0.0, 18.36], [2.08, 2.08, 18.36], [0.0, 2.08, 19.1], [0.0, 2.08, 21.09], [-2.08, 4.16, 21.27], [0.0, 2.08, 23.82], [-2.08, 4.16, 24.0], [-2.09, 4.17, 26.0], [0.0, 0.02, 26.8], [2.06, 2.08, 26.8], [-0.02, 2.1, 27.53], [-0.13, 2.21, 29.56], [-2.11, 4.18, 29.78], [0.01, 6.24, 6.96], [2.08, 4.16, 7.3], [2.08, 4.16, 9.28], [0.0, 4.16, 10.01], [2.08, 6.24, 10.02], [0.0, 6.24, 10.74], [0.0, 6.24, 12.73], [2.08, 4.16, 12.91], [0.0, 6.24, 15.46], [2.08, 4.16, 15.64], [2.08, 4.16, 17.63], [0.0, 4.16, 18.36], [2.08, 6.24, 18.36], [0.0, 6.24, 19.1], [0.0, 6.24, 21.09], [2.08, 4.16, 21.27], [0.0, 6.24, 23.82], [2.08, 4.16, 24.0], [2.1, 4.15, 25.98], [0.01, 4.12, 26.66], [-2.04, 2.07, 26.66], [0.05, 6.2, 27.43], [0.16, 6.09, 29.33], [2.2, 4.04, 29.39], [-0.02, 4.16, 53.46], [-1.18, 5.31, 52.7], [-0.22, 2.28, 52.9], [1.74, 2.4, 52.27], [-0.52, 2.59, 50.94], [-1.75, 3.82, 50.4], [1.39, 2.76, 50.3], [-2.94, 5.01, 49.68], [1.05, 3.11, 48.3], [-0.16, 4.3, 47.68], [0.89, 1.18, 47.68], [-1.36, 5.51, 47.06], [0.56, 1.51, 45.69], [-0.64, 2.71, 45.07], [-1.68, 5.84, 45.07], [-1.84, 3.91, 44.45], [-2.01, 6.16, 43.08], [0.95, 3.2, 42.46], [-2.17, 4.24, 42.46], [-0.25, 4.4, 41.84], [-2.5, 4.57, 40.47], [0.46, 1.6, 39.85], [-0.58, 4.73, 39.85], [-0.74, 2.81, 39.23], [1.18, 7.14, 37.86], [2.05, 2.09, 37.24], [-1.07, 3.14, 37.24], [0.85, 3.3, 36.62], [-1.43, 3.5, 35.25], [-2.63, 4.7, 34.57], [0.49, 3.64, 34.63], [0.32, 1.75, 33.93], [2.19, 6.14, 32.67], [-1.07, 5.41, 32.43], [-0.03, 2.1, 31.81], [1.92, 2.28, 31.52], [2.06, 6.25, 53.46], [0.9, 7.4, 52.7], [1.86, 4.37, 52.9], [3.82, 4.48, 52.27], [1.56, 4.67, 50.94], [0.33, 5.9, 50.4], [3.47, 4.84, 50.3], [-0.86, 7.09, 49.68], [3.13, 5.19, 48.3], [1.93, 6.38, 47.68], [2.97, 3.27, 47.68], [0.73, 7.59, 47.06], [2.64, 3.59, 45.69], [1.44, 4.79, 45.07], [0.4, 7.92, 45.07], [0.24, 5.99, 44.45], [0.07, 8.25, 43.08], [3.03, 5.28, 42.46], [-0.09, 6.32, 42.46], [1.83, 6.48, 41.84], [-0.42, 6.65, 40.47], [2.54, 3.69, 39.85], [1.5, 6.81, 39.85], [1.34, 4.89, 39.23], [-0.9, 5.06, 37.86], [4.14, 4.17, 37.24], [1.02, 5.22, 37.24], [2.94, 5.38, 36.62], [0.67, 5.56, 35.28], [-0.53, 6.77, 34.63], [-1.57, 1.58, 34.63], [2.41, 3.82, 34.06], [0.09, 4.04, 32.67], [0.83, 7.3, 32.43], [2.03, 4.21, 32.11], [3.95, 4.32, 31.52]], "largest_force_eV_per_A": 0.036}, "run_times": ["structure search with the learned potential PET-MAD and D3 (120 atoms): 143 s on 16 vCPUs (Intel Xeon).", "r²SCAN+rVV10 potentials and edges of a bulk crystal in our DFT code, 2 runs (4 to 8 atoms): 4 to 7 s each on 16 vCPUs (AMD EPYC).", "HSE06 band edges of a bulk crystal in our DFT code, 2 runs (4 to 8 atoms): 7 to 23 s each on 16 vCPUs (AMD EPYC).", "r²SCAN+rVV10 relaxation of a slab in our DFT code, 3 runs (48 to 120 atoms): 95 to 963 s each on 16 vCPUs (AMD EPYC, Intel Xeon).", "r²SCAN+rVV10 single point of a slab in our DFT code, 3 runs (48 to 120 atoms): 21 to 276 s each on 16 vCPUs (AMD EPYC)."]}